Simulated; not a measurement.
{"formula": "La3Au5Zn6", "space_group": "Immm", "property": "plasma frequency and Fermi velocity", "method": {"name": "r²SCAN", "program": "The DFT code and BoltzTraP2 26.3.1", "known_error": "In our tests on 28 metals, its plasma frequencies missed the measured ones by 13% in the median and were mostly too high, most of all in the magnets Fe and FeSn, at 1.7 and 2.6 times the measured."}, "notes": ["BoltzTraP2 interpolated the bands from 6581 irreducible k-points. The sums over the Fermi surface are at 300 K, without spin–orbit coupling. The plasma frequency is Drude's, unscreened. All electrons are taken to have one mean free path λ, which isn't calculated. Correlations that make electrons heavier are left out."], "values": {"plasma_frequency_eV": 3.84, "rms_fermi_velocity_1e5_m_per_s": 5.04, "resistivity_times_mean_free_path_1e-16_ohm_m2": 18.4, "lowest_plasma_frequency_eV": 3.18, "highest_plasma_frequency_eV": 4.68, "resistivity_times_mean_free_path_along_best_axis_1e-16_ohm_m2": 13.1, "resistivity_times_mean_free_path_along_worst_axis_1e-16_ohm_m2": 24.8}, "structure": {"cell": {"a": 4.463, "b": 9.501, "c": 13.306}, "sites": [["La", "2a", 0, 0, 0], ["La", "4i", 0, 0, 0.2922], ["Au", "2d", 0.5, 0, 0.5], ["Au", "8l", 0, 0.3497, 0.3437], ["Zn", "4h", 0, 0.1792, 0.5], ["Zn", "8l", 0, 0.2916, 0.1331]], "relaxed_in": "r²SCAN", "starting_structure": "a guess, made by putting other elements into another crystal's structure, and relaxing or resizing it with learned potentials"}, "ground_state": {"method": "r²SCAN", "program": "dft", "energy_above_hull_meV_per_atom": 0, "magnetic_order": "none"}, "notes_on_the_results": {"notes": ["The plasma frequency is 4.68 eV along a, 3.49 along c and 3.18 along b, with a root mean square of 3.84. On their own k-mesh, these sums have 0.45 states per eV and atom at the Fermi level.", "The resistivity times λ is 13.1 × 10⁻¹⁶ Ω m² along a, 21.5 along c and 24.8 along b, with a harmonic mean of 18.4."]}, "run_times": {"this_property": ["r²SCAN single point with band energies, 19 runs (14 atoms, 160 k-points): from 15 s (bands at 54 k-points) to 73 s (bands at 940 k-points) on 16 vCPUs (AMD EPYC), summing to 15 min.", "BoltzTraP2, band interpolation and Boltzmann transport, 5 runs (14 atoms, 9 bands): from 6 s (901 irreducible k-points) to 28 s (2,349 irreducible k-points) on 4 vCPUs (AMD EPYC), summing to 58 s.", "BoltzTraP2, band interpolation and Boltzmann transport (14 atoms, 9 bands, 6,581 irreducible k-points): 2.0 min on 32 vCPUs (AMD EPYC).", "Together these used 5.3 vCPU-hours."]}}